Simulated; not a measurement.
{"formula": "CsAsO3", "space_group": "P2_1/c", "property": "band gap", "method": {"name": "HSE06, without phonons or spin–orbit coupling, but for the values that name the coupling", "program": "dft", "known_error": "In our tests on crystals other than halides to which it gave 4 to 6 eV, HSE06 missed 14 measured band gaps by 0.4 eV on average, nearly always too narrow, and 28 edges of absorption by as much, either way."}, "notes": ["Coordinates of k are in the reciprocal axes of the conventional cell."], "values": {"band_gap_eV": 5.54, "gap_type": "indirect", "valence_top_at": "zone-boundary point k = (0.5, 0.5, 0)", "conduction_bottom_at": "Γ", "least_direct_gap_eV": 5.61, "least_direct_gap_at": "Γ", "band_gap_with_spin_orbit_eV": 5.53}, "structure": {"cell": {"a": 6.995, "b": 4.503, "c": 14.127, "beta": 113.14}, "sites": [["Cs", "4e", 0.1869, 0.145, 0.4072], ["As", "4e", 0.3595, 0.507, 0.6777], ["O", "4e", 0.1477, 0.1545, 0.1757], ["O", "4e", 0.3646, 0.6707, 0.5751], ["O", "4e", 0.4283, 0.7443, 0.2836]], "relaxed_in": "r²SCAN", "starting_structure": "a guess, made by putting other elements into another crystal's structure, and relaxing or resizing it with learned potentials"}, "ground_state": {"method": "r²SCAN", "program": "dft", "energy_above_hull_meV_per_atom": 0, "band_gap_eV": 4.38, "magnetic_order": "none"}, "notes_on_the_results": {"notes": ["The gap with spin–orbit coupling is HSE06's, less the 0.01 eV that the coupling takes from the gap in r²SCAN on this structure."]}, "run_times": {"this_property": ["HSE06 single point with band energies (20 atoms, 18 k-points, bands at 7 k-points): 12 s on 16 vCPUs (AMD EPYC).", "r²SCAN+SOC single point with band energies (20 atoms, 24 k-points, with a search for the band edges over many further k-points): 16 s on 16 vCPUs (Intel Xeon).", "Together these used 7.5 vCPU-minutes.", "Of these, the runs added for a study of the band edges with spin–orbit coupling (methods run: r²SCAN+SOC) used 4.3 vCPU-minutes.", "A calculation may also rest on runs that weren't added for it."]}}